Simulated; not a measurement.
{"material": "P6₃/mcm Mn₅Ge₃(10-10) on P2₁/c La₂SiO₅(10-1)", "family": "metals on semiconductors and insulators", "design": {"substrate": "La2SiO5", "film": "Mn5Ge3", "fit": 1}, "method": "One abrupt interface between two stoichiometric slabs in vacuum, at 0 K, with the film strained to the substrate. Indices are on the axes of each space group's standard setting. Each crystal was relaxed beforehand in r²SCAN+rVV10 in VASP. The learned potential PET-MAD ranked its faces and endings, and with D3 chose the arrangement, and but for magnetic metals and some other magnets set the film's thinning and inner displacements and each slab's far face, which DFT holds as they are. r²SCAN+rVV10 in our DFT code (PAW, 480 eV, dipole correction) relaxed up to 6 Å on each side of the interface, and the same atoms of each slab alone, for up to three pairs of endings. The values are those of the pair with the highest work of separation less the cost of its two cuts, which is the potential's less what the bare slabs gain in DFT. Band edges are those of the unstrained bulk crystals in HSE06, plus any spin–orbit shift from r²SCAN in VASP, lined up by the atoms' potentials in each slab's middle, and followed to the interface along any field there.", "check_against_measurements": {"summary": "The barriers were compared with published measurements on 249 pairs, whatever face was measured and with a pair's two barriers related by its measured gap, and were 0.45 eV off for electrons and 0.53 for holes (root mean square), with the largest misses on wide gaps. Their differences between two substrates under one metal beat predicting none, though for electrons only narrowly without the gaps of over 5 eV, but those between two metals on one substrate didn't: they were 0.44 eV off against 0.38, though 70% of those measured at 0.2 eV or more had the right sign. The works were compared with those of 62 pairs, mostly from liquid drops on ceramics or glass and then raised by 28% (the median by which the solid metals' calculated surface energies exceed their liquids' measured surface tensions), and were 0.76 J/m² too high on average, most of all on nitrides, SiC and diamond, and their differences were worse than predicting none (1.04 against 0.54 J/m²). The dipole is unchecked. Where two metals' barriers were calculated to differ by 0.65 eV or more, the measured difference was typically a third of that, so a ranking of metals is the calculation's, and may not hold in real contacts. The 25 electron barriers that were calculated at 0.6 eV or less, with 1.5 eV or more for holes, were 0.5 eV too low on average. About a fifth of the library was added after this comparison: most of its magnets, ordered alloys and semimetals, every crystal of over 24 atoms, and those with Pr, Nd or a noble gas. Eleven electron barriers with those metals, seven of them Cr's, were then 0.77 eV off, or 0.43 without Cr on BN, which was 2.2 eV too low. Three more were stopped unfinished.", "properties": {"electron barrier": {"bar": "missed, with an error in a change of substrate of 0.63 eV, against a bar of 0.40 and 1.31 for predicting no change", "least_change_taken_as_resolved": "0.65 eV"}, "hole barrier": {"bar": "missed, with an error in a change of substrate of 0.80 eV, against a bar of 0.40 and 1.71 for predicting no change", "least_change_taken_as_resolved": "0.8 eV"}}, "failed": {"a barrier's change between two metals on one substrate": "an error of 0.44 eV, against a bar of 0.40 and 0.38 for predicting no change", "work of separation": "an error in a change of 1.04 J/m², against a bar of 0.45 and 0.54 for predicting no change"}}, "known_limit": "Against measurements of liquid metals on crystals with a gap, this method's works of separation did worse than predicting no change. They are those of ideal, clean faces, and can be many times the measured ones, above all on diamond, SiC and nitrides.", "warnings": ["r²SCAN often makes a magnetic metal's moments too large, as it may Mn₅Ge₃'s.", "Only those faces of La₂SiO₅ that have small cells were tried, so it may have one of lower energy.", "Nothing tests how far the two crystals would react in time, or whether this interface could be grown. Other faces, endings or oxygen contents can give very different values."], "substrate": {"formula": "La2SiO5", "space_group": "P2_1/c", "lattice_lengths_A": [9.279, 7.502, 7.012], "face": "(10-1)", "cells_in_the_ending": 1, "outer_planes_before_relaxing": "O₂, O₃ at 0.4 Å, La₂Si at 1.0 Å, La₂Si at 1.3 Å", "on_the_relaxed_bare_face": "each element's outermost atom lies at a depth of 0.0 Å for O, 0.9 Å for La and 1.0 Å for Si", "hse06_gap_eV": 6.24, "r2scan_rvv10_gap_without_spin_orbit_coupling_eV": 5.07, "spin_orbit_coupling_included": true, "bare_ionisation_energy_eV": 6.97, "bare_electron_affinity_eV": 0.73}, "film": {"formula": "Mn5Ge3", "space_group": "P6_3/mcm", "lattice_lengths_A": [7.166, 7.166, 4.981], "face": "(10-10)", "cells_in_the_ending": 1, "outer_planes_before_relaxing": "Ge₂, Mn₂ at 0.4 Å, Mn₂ at 1.0 Å, Mn₂Ge₂ at 2.5 Å", "on_the_relaxed_bare_face": "each element's outermost atom lies at a depth of 0.0 Å for Ge and 0.5 Å for Mn", "note": "The lattice lengths are the unstrained crystal's, and the bare levels the strained film's.", "bare_work_function_eV": 4.86}, "fit": "2 cells of Mn₅Ge₃(10-10) on 1 of La₂SiO₅(10-1), with [1-210] along [010], in 72.6 Å² and 160 atoms; the film is strained by +4.7% and −2.8% in the plane and −1.0% along its normal", "values": {"electron_barrier_eV": 2.47, "hole_barrier_eV": 3.77, "work_of_separation_J_per_m2": 0.64, "shortest_distance_across_A": 2.01, "interface_dipole_eV": 1.66}, "standard_errors": {}, "definitions": {"electron_barrier_eV": "The substrate's conduction edge less the Fermi level.", "hole_barrier_eV": "The Fermi level less the substrate's valence edge.", "work_of_separation_J_per_m2": "The energy to part the interface into two relaxed slabs, with the film still strained.", "shortest_distance_across_A": "The shortest distance between an atom of the substrate and one of the film.", "interface_dipole_eV": "How far joining raises the film's levels against the substrate's, from where a common vacuum level puts them."}, "search": ["the learned potential PET-MAD, with D3's dispersion, relaxed 32 placings, and has a work of separation of 1.23 J/m² for this one", "La₂SiO₅ ends, before relaxing and in one cell of its face, in O₂, O₃ at 0.4 Å, La₂Si at 1.0 Å, La₂Si at 1.3 Å", "Mn₅Ge₃ ends, before relaxing and in one cell of its face, in Ge₂, Mn₂ at 0.4 Å, Mn₂ at 1.0 Å, Mn₂Ge₂ at 2.5 Å", "the potential has no spin, and was given V in place of Mn", "in the search, magnetic Mn₅Ge₃ kept its bulk's structure throughout"], "other_endings": [], "bonding": "shortest distance across 2.01 Å (Mn–O, the film's atom first); contacts within 1.17 times their covalent radii and 0.7 Å of both atoms' shortest: Mn–O 5.5 per nm² at 2.01–2.22 Å, Ge–La 5.5 per nm² at 3.13–3.49 Å, Mn–La 2.8 per nm² at 3.81–4.03 Å", "magnetism": ["bulk Mn₅Ge₃ is ferromagnetic, with 2.8 to 3.5 µB on Mn and 15.3 µB for each formula unit, which came lowest from 7 collinear starts in VASP's r²SCAN before it was relaxed, by 80 meV for each magnetic atom; longer and non-collinear orders weren't tried, and the real crystal's may differ", "in our DFT code's spheres, which differ from VASP's, its magnetic atoms nearest the interface have 3.1 to 3.9 µB on Mn, against 3.5 to 3.9 µB on Mn at the bare face; inside the slab they have 2.8 µB on Mn", "with spins started as in the bulk, the joined cell has 135.7 µB, and its parts 136.2"], "moments_of_the_structures_atoms_bohr_magnetons": [0.0, 0.0, 0.0, 0.0, 0.0, -0.0, -0.0, -0.0, -0.0, -0.0, -0.0, 0.0, 0.0, -0.0, -0.0, -0.0, 0.0, 0.0, 0.0, 0.0, 0.0, -0.0, -0.0, 0.0, 0.0, -0.0, -0.0, 0.0, 0.0, 0.0, 0.0, -0.0, 0.0, 0.0, 0.0, 0.0, 0.0, -0.0, -0.0, 0.0, 0.0, -0.0, 0.0, 0.0, 0.0, -0.0, 0.0, -0.0, 0.0, 0.0, 0.0, 0.0, 0.0, 0.0, 0.0, 0.0, 0.0, 0.0, 0.0, 0.0, 0.0, -0.0, -0.0, -0.0, 0.0, 0.0, 0.0, 0.0, 0.0, 0.0, 0.0, -0.0, -0.0, 0.0, 0.0, -0.0, 0.0, -0.0, 0.0, -0.0, 0.0, -0.0, 0.0, 0.0, 0.0, 0.0, 0.0, 0.0, 0.0, 0.01, 0.0, 0.05, 0.0, -0.0, 0.01, 0.05, -0.17, -0.17, 3.42, 3.42, 3.79, 3.79, 3.48, 3.47, -0.18, -0.18, 3.51, 3.49, 2.8, 2.8, -0.16, -0.16, -0.17, -0.17, 2.84, 2.85, 3.46, 3.62, 3.54, 3.49, -0.21, -0.18, 3.9, 3.82, 3.06, 3.31, -0.14, -0.15, -0.17, -0.17, 3.43, 3.42, 3.78, 3.79, 3.48, 3.47, -0.18, -0.18, 3.49, 3.49, 2.8, 2.79, -0.16, -0.16, -0.16, -0.16, 2.88, 2.85, 3.48, 3.55, 3.49, 3.46, -0.18, -0.17, 3.63, 3.75, 3.43, 3.21, -0.16, -0.13], "structure": {"cell_A": [[7.502, 0.0, 0.0], [0.0, 9.682, 0.0], [0.0, 0.0, 44.8]], "symbols": "O O O O O La La Si Si La La O O O O O O O O O O La La Si Si La La O O O O O O O O O O La La Si Si La La O O O O O O O O O O La La Si Si La La O O O O O O O O O O La La Si Si La La O O O O O O O O O O La La Si Si La La O O O O O Ge Ge Mn Mn Mn Mn Mn Mn Ge Ge Mn Mn Mn Mn Ge Ge Ge Ge Mn Mn Mn Mn Mn Mn Ge Ge Mn Mn Mn Mn Ge Ge Ge Ge Mn Mn Mn Mn Mn Mn Ge Ge Mn Mn Mn Mn Ge Ge Ge Ge Mn Mn Mn Mn Mn Mn Ge Ge Mn Mn Mn Mn Ge Ge", "substrate_atoms": 96, "positions_from_the_learned_potential_A": [[0.63, 5.78, 7.06], [3.93, 2.33, 7.34], [2.77, 9.48, 7.49], [5.67, 4.46, 7.61], [6.58, 9.47, 7.72], [2.7, 4.43, 7.9], [0.91, 8.07, 7.98], [6.99, 5.23, 8.1], [3.11, 1.22, 8.2], [4.74, 8.19, 8.4], [6.19, 2.09, 8.38], [2.89, 6.65, 8.68], [1.83, 2.0, 8.8], [6.57, 6.59, 8.95], [0.35, 4.16, 9.01], [4.26, 0.77, 9.31], [3.22, 4.27, 10.18], [7.19, 0.87, 10.48], [0.99, 8.15, 10.48], [5.61, 2.99, 10.65], [4.7, 7.98, 10.74], [1.1, 2.95, 10.99], [2.81, 6.58, 11.13], [4.33, 3.73, 11.28], [0.56, 9.49, 11.35], [6.57, 6.62, 11.48], [4.9, 0.58, 11.62], [0.97, 5.25, 11.89], [1.84, 0.55, 11.98], [4.74, 5.08, 12.11], [3.47, 2.67, 12.18], [6.97, 8.92, 12.44], [0.53, 2.81, 13.37], [4.03, 9.06, 13.63], [2.76, 6.65, 13.7], [5.65, 1.49, 13.84], [6.55, 6.49, 13.92], [2.6, 1.5, 14.21], [0.94, 5.1, 14.32], [6.92, 2.26, 14.45], [3.17, 8.0, 14.54], [4.69, 5.16, 14.67], [6.35, 8.77, 14.79], [2.8, 3.77, 15.07], [1.89, 8.77, 15.16], [6.51, 3.61, 15.29], [0.28, 1.21, 15.36], [4.28, 7.45, 15.62], [3.22, 1.35, 16.56], [7.22, 7.59, 16.82], [0.99, 5.19, 16.89], [5.61, 0.03, 17.02], [4.7, 5.03, 17.1], [1.15, 0.03, 17.39], [2.82, 3.64, 17.5], [4.34, 0.79, 17.64], [0.58, 6.54, 17.72], [6.57, 3.7, 17.86], [4.91, 7.3, 17.97], [0.95, 2.31, 18.26], [1.86, 7.31, 18.34], [4.74, 2.14, 18.48], [3.47, 9.42, 18.55], [6.97, 5.98, 18.8], [0.53, 9.56, 19.74], [3.99, 6.17, 19.99], [2.69, 3.78, 20.06], [5.71, 8.19, 20.18], [6.54, 3.58, 20.28], [2.56, 8.31, 20.61], [0.9, 2.2, 20.7], [6.91, 9.03, 20.81], [3.13, 5.12, 20.89], [4.64, 2.27, 21.01], [6.37, 5.83, 21.14], [2.77, 0.94, 21.56], [1.86, 5.92, 21.49], [6.41, 0.73, 21.52], [0.23, 8.17, 21.94], [4.28, 4.53, 21.91], [2.91, 8.19, 22.96], [7.17, 4.56, 23.18], [0.69, 2.02, 23.41], [5.45, 6.84, 23.1], [4.79, 2.06, 23.51], [1.21, 6.58, 23.84], [2.94, 0.92, 24.03], [4.19, 7.56, 23.8], [0.67, 3.54, 24.0], [6.63, 0.28, 23.97], [4.71, 4.39, 24.26], [0.24, 8.46, 25.48], [2.18, 4.1, 23.87], [4.68, 8.93, 24.51], [3.43, 6.38, 24.6], [0.05, 3.61, 25.52], [1.91, 6.1, 37.74], [6.45, 3.68, 37.74], [4.18, 2.47, 37.36], [4.18, 4.89, 37.36], [1.34, 3.68, 36.8], [7.03, 6.1, 36.8], [2.24, 6.1, 35.31], [6.12, 3.68, 35.31], [4.97, 6.1, 35.31], [3.39, 3.68, 35.31], [7.03, 6.1, 33.83], [1.34, 3.68, 33.83], [4.18, 2.47, 33.27], [4.18, 4.89, 33.27], [6.45, 3.68, 32.89], [1.91, 6.1, 32.89], [5.66, 6.1, 31.6], [2.7, 3.68, 31.6], [0.43, 2.47, 31.22], [0.43, 4.89, 31.22], [5.09, 3.68, 30.65], [3.28, 6.1, 30.65], [5.99, 6.1, 29.17], [2.37, 3.68, 29.17], [1.22, 6.1, 29.17], [7.14, 3.68, 29.17], [3.28, 6.1, 27.69], [5.09, 3.68, 27.69], [0.43, 2.47, 27.13], [0.43, 4.89, 27.13], [2.7, 3.68, 26.75], [5.66, 6.1, 26.75], [1.91, 1.26, 37.74], [6.45, 8.52, 37.74], [4.18, 7.31, 37.36], [4.18, 0.05, 37.36], [1.34, 8.52, 36.8], [7.03, 1.26, 36.8], [2.24, 1.26, 35.31], [6.12, 8.52, 35.31], [4.97, 1.26, 35.31], [3.39, 8.52, 35.31], [7.03, 1.26, 33.83], [1.34, 8.52, 33.83], [4.18, 7.31, 33.27], [4.18, 0.05, 33.27], [6.45, 8.52, 32.89], [1.91, 1.26, 32.89], [5.66, 1.26, 31.6], [2.7, 8.52, 31.6], [0.43, 7.31, 31.22], [0.43, 0.05, 31.22], [5.09, 8.52, 30.65], [3.28, 1.26, 30.65], [5.99, 1.26, 29.17], [2.37, 8.52, 29.17], [1.22, 1.26, 29.17], [7.14, 8.52, 29.17], [3.28, 1.26, 27.69], [5.09, 8.52, 27.69], [0.43, 7.31, 27.13], [0.43, 0.05, 27.13], [2.7, 8.52, 26.75], [5.66, 1.26, 26.75]], "relaxed_positions_A": [[0.63, 5.78, 7.06], [3.93, 2.33, 7.34], [2.77, 9.48, 7.49], [5.67, 4.46, 7.61], [6.58, 9.47, 7.72], [2.7, 4.43, 7.9], [0.91, 8.07, 7.98], [6.99, 5.23, 8.1], [3.11, 1.22, 8.2], [4.74, 8.19, 8.4], [6.19, 2.09, 8.38], [2.89, 6.65, 8.68], [1.83, 2.0, 8.8], [6.57, 6.59, 8.95], [0.35, 4.16, 9.01], [4.26, 0.77, 9.31], [3.22, 4.27, 10.18], [7.19, 0.87, 10.48], [0.99, 8.15, 10.48], [5.61, 2.99, 10.65], [4.7, 7.98, 10.74], [1.1, 2.95, 10.99], [2.81, 6.58, 11.13], [4.33, 3.73, 11.28], [0.56, 9.49, 11.35], [6.57, 6.62, 11.48], [4.9, 0.58, 11.62], [0.97, 5.25, 11.89], [1.84, 0.55, 11.98], [4.74, 5.08, 12.11], [3.47, 2.67, 12.18], [6.97, 8.92, 12.44], [0.53, 2.81, 13.37], [4.03, 9.06, 13.63], [2.76, 6.65, 13.7], [5.65, 1.49, 13.84], [6.55, 6.49, 13.92], [2.6, 1.5, 14.21], [0.94, 5.1, 14.32], [6.92, 2.26, 14.45], [3.17, 8.0, 14.54], [4.69, 5.16, 14.67], [6.35, 8.77, 14.79], [2.8, 3.77, 15.07], [1.89, 8.77, 15.16], [6.51, 3.61, 15.29], [0.28, 1.21, 15.36], [4.28, 7.45, 15.62], [3.22, 1.35, 16.56], [7.22, 7.59, 16.82], [0.99, 5.19, 16.89], [5.61, 0.03, 17.02], [4.7, 5.03, 17.1], [1.15, 0.03, 17.39], [2.82, 3.64, 17.5], [4.34, 0.79, 17.64], [0.58, 6.54, 17.72], [6.57, 3.7, 17.86], [4.91, 7.3, 17.97], [0.95, 2.31, 18.26], [1.86, 7.31, 18.34], [4.74, 2.14, 18.48], [3.47, 9.42, 18.55], [6.97, 5.98, 18.8], [0.53, 9.56, 19.74], [3.99, 6.17, 19.98], [2.7, 3.76, 20.06], [5.7, 8.18, 20.19], [6.54, 3.57, 20.29], [2.56, 8.28, 20.59], [0.9, 2.19, 20.71], [6.91, 9.03, 20.81], [3.11, 5.12, 20.88], [4.64, 2.29, 21.05], [6.36, 5.83, 21.16], [2.76, 0.91, 21.55], [1.82, 5.91, 21.44], [6.41, 0.73, 21.53], [0.25, 8.15, 21.91], [4.26, 4.56, 21.93], [3.01, 8.12, 22.92], [7.13, 4.55, 23.25], [0.74, 2.05, 23.4], [5.52, 6.85, 23.18], [4.72, 2.06, 23.5], [1.24, 6.61, 23.82], [2.9, 0.81, 23.98], [4.26, 7.55, 23.86], [0.7, 3.57, 24.03], [6.61, 0.32, 23.98], [4.7, 4.39, 24.3], [0.6, 8.63, 25.2], [2.16, 4.23, 23.87], [4.68, 8.95, 24.56], [3.47, 6.43, 24.73], [0.18, 3.53, 25.58], [2.26, 6.09, 37.91], [6.8, 3.67, 37.91], [4.53, 2.46, 37.53], [4.53, 4.88, 37.53], [1.69, 3.67, 36.97], [7.38, 6.09, 36.97], [2.59, 6.09, 35.48], [6.47, 3.67, 35.48], [5.32, 6.09, 35.48], [3.74, 3.67, 35.48], [7.38, 6.09, 34.0], [1.69, 3.67, 34.0], [4.53, 2.46, 33.44], [4.53, 4.88, 33.44], [6.8, 3.67, 33.06], [2.26, 6.09, 33.06], [6.0, 6.09, 31.75], [3.04, 3.68, 31.75], [0.77, 2.46, 31.38], [0.79, 4.88, 31.36], [5.39, 3.67, 30.86], [3.67, 6.08, 30.72], [6.32, 6.1, 29.31], [2.62, 3.66, 29.33], [1.57, 6.09, 29.22], [7.41, 3.69, 29.31], [3.45, 6.09, 27.46], [5.25, 3.71, 28.01], [0.72, 2.44, 27.18], [0.71, 4.87, 27.08], [3.04, 3.49, 26.84], [5.98, 6.14, 26.81], [2.26, 1.25, 37.91], [6.8, 8.51, 37.91], [4.53, 7.3, 37.53], [4.53, 0.04, 37.53], [1.69, 8.51, 36.97], [7.38, 1.25, 36.97], [2.59, 1.25, 35.48], [6.47, 8.51, 35.48], [5.32, 1.25, 35.48], [3.74, 8.51, 35.48], [7.38, 1.25, 34.0], [1.69, 8.51, 34.0], [4.53, 7.3, 33.44], [4.53, 0.04, 33.44], [6.8, 8.51, 33.06], [2.26, 1.25, 33.06], [6.0, 1.25, 31.77], [3.05, 8.5, 31.78], [0.78, 7.3, 31.36], [0.77, 0.04, 31.38], [5.4, 8.52, 30.85], [3.63, 1.24, 30.81], [6.32, 1.26, 29.34], [2.62, 8.5, 29.38], [1.53, 1.22, 29.27], [7.44, 8.52, 29.28], [3.63, 1.24, 27.92], [5.28, 8.48, 28.0], [0.73, 7.34, 27.01], [0.75, 0.04, 26.98], [3.05, 8.65, 26.94], [5.93, 1.23, 26.9]], "largest_force_eV_per_A": 0.088}, "run_times": ["structure search with the learned potential PET-MAD and D3 (160 atoms): 577 s on 16 vCPUs (AMD EPYC).", "r²SCAN+rVV10 potentials and edges of a bulk crystal in our DFT code (32 atoms): 19 s on 16 vCPUs (Intel Xeon).", "HSE06 band edges of a bulk crystal in our DFT code (32 atoms): 12 s on 60 vCPUs (AMD EPYC).", "r²SCAN+rVV10 relaxation of a slab in our DFT code, 3 runs (64 to 160 atoms): 139 to 2,685 s each on 16 vCPUs (Intel Xeon).", "r²SCAN+rVV10 single point of a slab in our DFT code (160 atoms): 370 s on 60 vCPUs (Intel Xeon).", "r²SCAN+rVV10 single point of a slab in our DFT code, 2 runs (64 to 96 atoms): 142 to 151 s each on 16 vCPUs (Intel Xeon)."]}